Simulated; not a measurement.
{"property": "binding of a point defect to a dislocation", "host": "W", "host_structure": "bcc", "dislocation": "1/2⟨111⟩ edge dislocation", "burgers_vector": "1/2⟨111⟩, 2.73 Å long", "line": "⟨112⟩", "glide_plane": "{110}", "defect": "Zr in place of W", "series": ["Substitutes for W, and its vacancy, at the 1/2⟨111⟩ edge dislocation in W, by defect", "Zr in place of W at the dislocations of W, by dislocation", "Substitutional Zr at the 1/2⟨111⟩ edge dislocation in bcc elements, by host"], "definition": "The defect's energy in the perfect crystal less that at its best place found at the core, each over the same cell without it, so that a positive value means attraction. The defect is defined by the atoms added and removed, and may take any shape.", "cell": "A periodic cell of 609 atoms, 7.7 Å long along the line, has two straight dislocations of opposite sign. Each lies 24 Å from the nearest other, and the cell was strained to cancel its mean normal stresses across the line, which leaves shear stresses of up to 0.2 GPa. One dislocation takes the defect.", "method": "Plane-wave PAW DFT in our DFT code, at 0 K, with no vibrations or spin–orbit coupling. Every run has a cutoff of 330 eV (the middle of its fade, and below the program's default for many elements), with our DFT code's larger frozen core for W, and Gaussian smearing of 0.25 eV. PBEsol relaxed the structures, at its own lattice. The values in r²SCAN and RPBE are single points on those, scaled to each one's own volume. Each supercell's energy follows our DFT code's search for lower electronic states, magnetic ones included. The reference is a perfect supercell of 216 atoms with the same length along the line. Forces are under 0.02 eV/Å, with the atoms over 11 Å across the line from the defect held, on a 1×1×2 k-mesh that is shifted by a quarter step. Half-shifted meshes of 2×2×8 and 3×3×8 in the two cells, run from the same moments with no new search, change PBEsol's binding by +0.06 eV, which is added to each method's value. They also decide between places within 0.08 eV.", "search": "At the core the learned potential PET-MAD made 48 relaxations, from unlike sites and from random leaps. DFT relaxed 5 structures: the lowest of those and some sites picked for their strain or bonding. The perfect crystal was searched likewise, with 1 in DFT.", "known_errors": "This kind of calculation narrowly missed its check against measurements. r²SCAN gave 9 of 13 bindings within a factor of 1.5 (median error 18%), while H in Al, N in Fe, O in Ta and Ag in Al were 36 to 70% too weak. Differences between like cases had 13 of 16 signs right, but a median error of 53%, where 50% was allowed. That covers only the hosts Al, Fe, Ni, Cu, Ag, Ta and W. In a test with embedded-atom potentials, this cell bound a vacancy 6% more strongly in W and 2% more strongly in Fe than a cell over twice as wide. In 5 DFT repeats, a line at least half as long again changed the binding by 0.015 eV (3%) on average. In 11 random cases, a search twice as wide and from another seed changed none by over 0.03 eV (3%). On nine bindings in Al, Cu, Mo and W, eight of them in smaller cells, r²SCAN in VASP differed by 0.012 eV (2%) on average, and by at most 0.035 eV (9%). On 27 in Al, Nb and Ta it differed by 0.029 eV (4%) on average, and most for Fe, whose moments differed too: by 0.12 eV (14%) in Ta, and by 0.23 eV in Nb, where our DFT code found no binding. In 58 tests of r²SCAN, PBEsol and RPBE on small cells, these settings gave forces within 0.5% of those at 600 eV with the default cores.", "binding_energy_eV": {"PBEsol": 1.17, "r²SCAN": 1.4, "RPBE": 1.2}, "agreement": "All find attraction. They span 0.23 eV, or 18% of their mean size.", "by_place": {"about": "PBEsol's binding at each unlike place that it relaxed, on the relaxations' mesh, plus the finer meshes' change of the best place's binding. So the other rows can be 0.1 eV off.", "columns": ["x from the core's middle (Å)", "y", "the clean site's volume (% over the crystal's)", "nearest atoms", "binding (eV)"], "rows": [[0.3, 1.7, 16.7, "14 W at 2.78–3.42 Å", 1.17], [-0.7, 1.7, 16.0, "14 W at 2.77–3.42 Å", 1.14], [-4.7, -14.0, -0.1, "14 W at 2.76–3.18 Å", 0.0, "between the dislocations"], [-0.2, -2.9, -5.0, "14 W at 2.64–3.14 Å", -0.37], [-0.9, -0.5, -2.9, "10 W at 2.51–3.10 Å", -0.53]]}, "structures_in_PBEsol": {"about": "Of the main states. Atoms are given in Å from the guest, with z along the line, and at the core y normal to {110}. The crystal's nearest neighbours are 2.73 Å apart. A Löwdin charge depends on its basis, and suits only a comparison of the two places.", "clean_core": {"atoms_unlike_the_crystal's_by_common_neighbour_analysis_in_7.73_ang_of_line": {"other": 12}}, "at_the_core": {"ang_from_the_core's_middle": 1.7, "side": "away from the extra half-plane (stretched)", "clean_site's_Voronoi_volume_percent_over_the_crystal's": 16.7, "nearest_atoms": "14 W at 2.78–3.42 Å", "ang_off_its_site": 0.14, "host_atoms_that_moved_over_0.3_bonds": 0, "Lowdin_charge_e": 0.03, "moment_added_to_the_cell_muB": 0.0, "atoms": ["Zr 0.00 0.00 0.00", "W 0.37 -2.41 1.34", "W -0.43 -2.41 -1.33", "W 1.01 2.24 -1.32", "W -1.03 2.23 1.32", "W 1.28 0.04 2.66", "W -1.29 0.04 -2.66", "W 3.26 0.14 0.03", "W 2.00 2.23 1.29", "W -2.02 2.23 -1.29", "W 2.05 -2.25 -1.22", "W -3.28 0.13 -0.04", "W -2.11 -2.26 1.22", "W 2.27 0.10 -2.54", "W -2.29 0.09 2.53", "W 2.87 -2.18 1.35", "W -2.93 -2.19 -1.35"]}, "in_the_perfect_crystal": {"nearest_atoms": "14 W at 2.77–3.17 Å", "ang_off_its_site": 0.0, "host_atoms_that_moved_over_0.3_bonds": 0, "Lowdin_charge_e": -0.08, "moment_added_to_the_cell_muB": 0.0, "atoms": ["Zr 0.00 0.00 0.00", "W 0.93 0.00 2.61", "W -0.93 0.00 -2.61", "W -0.92 -2.26 1.31", "W 0.92 2.26 -1.31", "W -0.92 2.26 1.31", "W 0.92 -2.26 -1.31", "W 2.78 0.00 0.00", "W -2.78 0.00 0.00", "W 1.83 2.24 1.29", "W 1.83 -2.24 1.29", "W -1.83 0.00 2.59", "W -1.83 -2.24 -1.29", "W 1.83 0.00 -2.59", "W -1.83 2.24 -1.29"]}}, "run_times": ["PBEsol relaxation of the host alone in the dipole's cell, with a search for lower electronic states, in our DFT code (609 atoms): 160 s on one H200.", "a search of a defect's sites and shapes, with the learned potential PET-MAD, 2 runs (216 to 609 atoms): 59 to 168 s each on 16 vCPUs (AMD EPYC).", "PBEsol relaxation of the defect in the dipole's cell, with a search for lower electronic states, in our DFT code, 5 runs (609 atoms): 124 to 146 s each on one H100.", "PBEsol single point of the host alone in the dipole's cell, on a finer mesh, in our DFT code (609 atoms): 91 s on one H200.", "PBEsol single point of the defect in the dipole's cell, on a finer mesh, in our DFT code, 2 runs (609 atoms): 81 to 86 s each on one H100.", "r²SCAN single point of the defect in the dipole's cell, with a search for lower electronic states, in our DFT code (609 atoms): 209 s on one H200.", "r²SCAN single point of the host alone in the dipole's cell, with a search for lower electronic states, in our DFT code (609 atoms): 192 s on one H200.", "RPBE single point of the defect in the dipole's cell, with a search for lower electronic states, in our DFT code (609 atoms): 114 s on one H100.", "RPBE single point of the host alone in the dipole's cell, with a search for lower electronic states, in our DFT code (609 atoms): 109 s on one H200.", "PBEsol relaxation of the host alone in the perfect supercell, with a search for lower electronic states, in our DFT code (216 atoms): 879 s on 8 vCPUs (AMD EPYC).", "PBEsol relaxation of the defect in the perfect supercell, with a search for lower electronic states, in our DFT code (216 atoms): 935 s on 8 vCPUs (AMD EPYC).", "PBEsol single point of the host alone in the perfect supercell, on a finer mesh, in our DFT code (216 atoms): 26 s on one H200.", "PBEsol single point of the defect in the perfect supercell, on a finer mesh, in our DFT code (216 atoms): 24 s on one H100.", "r²SCAN single point of the defect in the perfect supercell, with a search for lower electronic states, in our DFT code (216 atoms): 1,736 s on 8 vCPUs (AMD EPYC).", "r²SCAN single point of the host alone in the perfect supercell, with a search for lower electronic states, in our DFT code (216 atoms): 1,447 s on 8 vCPUs (AMD EPYC).", "RPBE single point of the defect in the perfect supercell, with a search for lower electronic states, in our DFT code (216 atoms): 1,051 s on 8 vCPUs (AMD EPYC).", "RPBE single point of the host alone in the perfect supercell, with a search for lower electronic states, in our DFT code (216 atoms): 934 s on 8 vCPUs (AMD EPYC)."]}